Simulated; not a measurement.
{"series": "The cleavage of zinc-blende GaAs", "what_changes": "the plane", "about": "These values are gathered from the members' own records, and the series may have further members that aren't given here. A pair of members is compared in the methods that have both. The methods disagree on it if two put it in opposite orders, each by more than any stated margin, and it's otherwise too close to tell if one is within that margin. Signs are counted likewise. A percentage is null where the mean size is within the margin. Agreement between methods doesn't show that they're right.", "quantities": [{"quantity": "the lowest relaxed work of separation, in J/m²", "methods_and_checks": ["The work of separation is the energy to part the crystal at a cut, per unit area, and so is the sum of the two new faces' energies. The rigid one moves the two sides apart with no atom relaxed, and the traction is its slope with the opening. r²SCAN relaxed a member in VASP 6.6.1 (a patched build), and any other functional is a single point on its structures, strained to its own lattice but for HSE06 and r²SCAN+rVV10. On the cases calculated so far, the main method missed its check against published measurements, most of them taken from abstracts or at second hand: Griffith's toughness was off by 31% (0.18 MPa√m) at the median of 37 measured planes of brittle crystals, and too low in 25, and the order was right in 92% of the pairs whose measurements differ by over 30%. The plane of lowest toughness was one that is seen to cleave most readily in 36 of 47 crystals."], "members": [{"member": "(1 1 1)", "note": "The narrow slab relaxed without the dipole correction, though its faces' levels differ by 1.3 eV. With it its ions would move a little, and those levels with them. The cut's two faces differ, and charge or a field can pass between them through so thin a slab. The work may then depend on its thickness. The rigid cut has no gap, as is usual for a polar cut, whose work may be much lower with a stepped cut in a larger cell than was searched. HSE06 ended with another total moment than r²SCAN's, so its value may be another state's.", "r2SCAN": 1.806, "PBEsol": 1.655, "r2SCAN+rVV10": 2.06, "HSE06": 1.753}, {"member": "(1 0 0)", "note": "From either of two starts, a single point for PBEsol's value kept under half the moments of the state that it repeats, so it may be another magnetic state's. The narrow slab relaxed without the dipole correction, though its faces' levels differ by 1.5 eV. With it its ions would move a little, and those levels with them. The cut's two faces differ, and charge or a field can pass between them through so thin a slab. The work may then depend on its thickness. The rigid cut has no gap, as is usual for a polar cut, whose work may be much lower with a stepped cut in a larger cell than was searched.", "r2SCAN": 1.929, "PBEsol": 1.804, "r2SCAN+rVV10": 2.19, "HSE06": 1.834}, {"member": "(1 1 0)", "r2SCAN": 1.431, "PBEsol": 1.388, "r2SCAN+rVV10": 1.709, "HSE06": 1.341}, {"member": "(3 1 1)", "note": "The cut's two faces differ, and charge or a field can pass between them through so thin a slab. The work may then depend on its thickness. The rigid cut has no gap, as is usual for a polar cut, whose work may be much lower with a stepped cut in a larger cell than was searched.", "r2SCAN": 1.774, "PBEsol": 1.645, "r2SCAN+rVV10": 2.06, "HSE06": 1.681}, {"member": "(2 1 1)", "note": "From either of two starts, a single point for PBEsol's value kept under half the moments of the state that it repeats, so it may be another magnetic state's. Even in the plane's own cell, the clean faces are a reconstruction that the search found, and which may need heat to form. Relaxed as they were cut, their work without spin is 0.31 J/m², or 15%, higher. The cut's two faces differ, and charge or a field can pass between them through so thin a slab. The work may then depend on its thickness. The rigid cut has no gap, as is usual for a polar cut, whose work may be much lower with a stepped cut in a larger cell than was searched. HSE06 wasn't run in the wider cell.", "r2SCAN": 1.864, "PBEsol": 1.77, "r2SCAN+rVV10": 2.16}], "agreement": {"margin": 0.03, "all methods": {"on_each_member's_sign": {"agree": 5, "disagree": 0}, "on_each_pair's_order": {"agree": 8, "disagree": 0, "too_close_to_tell": 2}}, "PBEsol against r2SCAN": {"on_each_member's_sign": {"agree": 5, "disagree": 0}, "on_each_pair's_order": {"agree": 9, "disagree": 0, "too_close_to_tell": 1}, "mean_difference": -0.108, "mean_absolute_difference_as_percent_of_the_mean_size": 6.2, "mean_absolute_difference_in_changes_between_members_as_percent_of_their_mean_size": 23.1}, "r2SCAN+rVV10 against r2SCAN": {"on_each_member's_sign": {"agree": 5, "disagree": 0}, "on_each_pair's_order": {"agree": 8, "disagree": 0, "too_close_to_tell": 2}, "mean_difference": 0.275, "mean_absolute_difference_as_percent_of_the_mean_size": 15.6, "mean_absolute_difference_in_changes_between_members_as_percent_of_their_mean_size": 10.0}, "HSE06 against r2SCAN": {"on_each_member's_sign": {"agree": 4, "disagree": 0}, "on_each_pair's_order": {"agree": 6, "disagree": 0}, "mean_difference": -0.0828, "mean_absolute_difference_as_percent_of_the_mean_size": 4.8, "mean_absolute_difference_in_changes_between_members_as_percent_of_their_mean_size": 8.5}}}, {"quantity": "the rigid work of separation, in J/m²", "methods_and_checks": ["The work of separation is the energy to part the crystal at a cut, per unit area, and so is the sum of the two new faces' energies. The rigid one moves the two sides apart with no atom relaxed, and the traction is its slope with the opening. r²SCAN relaxed a member in VASP 6.6.1 (a patched build), and any other functional is a single point on its structures, strained to its own lattice but for HSE06 and r²SCAN+rVV10. On the cases calculated so far, the main method missed its check against published measurements, most of them taken from abstracts or at second hand: Griffith's toughness was off by 31% (0.18 MPa√m) at the median of 37 measured planes of brittle crystals, and too low in 25, and the order was right in 92% of the pairs whose measurements differ by over 30%. The plane of lowest toughness was one that is seen to cleave most readily in 36 of 47 crystals."], "members": [{"member": "(1 1 1)", "note": "The narrow slab relaxed without the dipole correction, though its faces' levels differ by 1.3 eV. With it its ions would move a little, and those levels with them. The cut's two faces differ, and charge or a field can pass between them through so thin a slab. The work may then depend on its thickness. The rigid cut has no gap, as is usual for a polar cut, whose work may be much lower with a stepped cut in a larger cell than was searched. HSE06 ended with another total moment than r²SCAN's, so its value may be another state's.", "r2SCAN": 2.7, "PBEsol": 2.62, "r2SCAN+rVV10": 2.96}, {"member": "(1 0 0)", "note": "From either of two starts, a single point for PBEsol's value kept under half the moments of the state that it repeats, so it may be another magnetic state's. The narrow slab relaxed without the dipole correction, though its faces' levels differ by 1.5 eV. With it its ions would move a little, and those levels with them. The cut's two faces differ, and charge or a field can pass between them through so thin a slab. The work may then depend on its thickness. The rigid cut has no gap, as is usual for a polar cut, whose work may be much lower with a stepped cut in a larger cell than was searched.", "r2SCAN": 3.72, "PBEsol": 3.54, "r2SCAN+rVV10": 4.0}, {"member": "(1 1 0)", "r2SCAN": 2.5, "PBEsol": 2.4, "r2SCAN+rVV10": 2.77}, {"member": "(3 1 1)", "note": "The cut's two faces differ, and charge or a field can pass between them through so thin a slab. The work may then depend on its thickness. The rigid cut has no gap, as is usual for a polar cut, whose work may be much lower with a stepped cut in a larger cell than was searched.", "r2SCAN": 3.16, "PBEsol": 3.04, "r2SCAN+rVV10": 3.43}, {"member": "(2 1 0)", "note": "From either of two starts, a single point for PBEsol's value kept under half the moments of the state that it repeats, so it may be another magnetic state's. The cut's two faces differ, and charge or a field can pass between them through so thin a slab. The work may then depend on its thickness. The rigid cut has no gap, as is usual for a polar cut, whose work may be much lower with a stepped cut in a larger cell than was searched. r²SCAN gave no result in the wider cells, so a reconstruction may have been missed. Our computing time ended before its runs did. A form in a wider cell had already reached a work about 15% lower, on the coarser mesh. So the relaxed work isn't this plane's lowest, and no toughness is given.", "r2SCAN": 3.17, "PBEsol": 3.07, "r2SCAN+rVV10": 3.44}, {"member": "(2 1 1)", "note": "From either of two starts, a single point for PBEsol's value kept under half the moments of the state that it repeats, so it may be another magnetic state's. Even in the plane's own cell, the clean faces are a reconstruction that the search found, and which may need heat to form. Relaxed as they were cut, their work without spin is 0.31 J/m², or 15%, higher. The cut's two faces differ, and charge or a field can pass between them through so thin a slab. The work may then depend on its thickness. The rigid cut has no gap, as is usual for a polar cut, whose work may be much lower with a stepped cut in a larger cell than was searched. HSE06 wasn't run in the wider cell.", "r2SCAN": 3.11, "PBEsol": 2.97, "r2SCAN+rVV10": 3.39}, {"member": "(3 1 0)", "note": "A trial of moments didn't converge, so a lower magnetic state may have been missed. One of the structures that were tried didn't converge, or ran out of time, so a lower one may have been missed. r²SCAN gave no result in the wider cells, so a reconstruction may have been missed. Our computing time ended before its runs did. A form in a wider cell had already reached a work about 21% lower, on the coarser mesh. So the relaxed work isn't this plane's lowest, and no toughness is given.", "r2SCAN": 3.29, "PBEsol": 3.24, "r2SCAN+rVV10": 3.57}], "agreement": {"margin": 0.03, "all methods": {"on_each_member's_sign": {"agree": 7, "disagree": 0}, "on_each_pair's_order": {"agree": 20, "disagree": 0, "too_close_to_tell": 1}}, "PBEsol against r2SCAN": {"on_each_member's_sign": {"agree": 7, "disagree": 0}, "on_each_pair's_order": {"agree": 20, "disagree": 0, "too_close_to_tell": 1}, "mean_difference": -0.11, "mean_absolute_difference_as_percent_of_the_mean_size": 3.6, "mean_absolute_difference_in_changes_between_members_as_percent_of_their_mean_size": 10.8}, "r2SCAN+rVV10 against r2SCAN": {"on_each_member's_sign": {"agree": 7, "disagree": 0}, "on_each_pair's_order": {"agree": 20, "disagree": 0, "too_close_to_tell": 1}, "mean_difference": 0.273, "mean_absolute_difference_as_percent_of_the_mean_size": 8.8, "mean_absolute_difference_in_changes_between_members_as_percent_of_their_mean_size": 1.8}}}, {"quantity": "the peak of the rigid traction, in GPa", "methods_and_checks": ["The work of separation is the energy to part the crystal at a cut, per unit area, and so is the sum of the two new faces' energies. The rigid one moves the two sides apart with no atom relaxed, and the traction is its slope with the opening. r²SCAN relaxed a member in VASP 6.6.1 (a patched build), and any other functional is a single point on its structures, strained to its own lattice but for HSE06 and r²SCAN+rVV10. On the cases calculated so far, the main method missed its check against published measurements, most of them taken from abstracts or at second hand: Griffith's toughness was off by 31% (0.18 MPa√m) at the median of 37 measured planes of brittle crystals, and too low in 25, and the order was right in 92% of the pairs whose measurements differ by over 30%. The plane of lowest toughness was one that is seen to cleave most readily in 36 of 47 crystals."], "members": [{"member": "(1 1 1)", "note": "The narrow slab relaxed without the dipole correction, though its faces' levels differ by 1.3 eV. With it its ions would move a little, and those levels with them. The cut's two faces differ, and charge or a field can pass between them through so thin a slab. The work may then depend on its thickness. The rigid cut has no gap, as is usual for a polar cut, whose work may be much lower with a stepped cut in a larger cell than was searched. HSE06 ended with another total moment than r²SCAN's, so its value may be another state's.", "r2SCAN": 17.0, "PBEsol": 16.1, "r2SCAN+rVV10": 17.7}, {"member": "(1 0 0)", "note": "From either of two starts, a single point for PBEsol's value kept under half the moments of the state that it repeats, so it may be another magnetic state's. The narrow slab relaxed without the dipole correction, though its faces' levels differ by 1.5 eV. With it its ions would move a little, and those levels with them. The cut's two faces differ, and charge or a field can pass between them through so thin a slab. The work may then depend on its thickness. The rigid cut has no gap, as is usual for a polar cut, whose work may be much lower with a stepped cut in a larger cell than was searched.", "r2SCAN": 26.3, "PBEsol": 23.8, "r2SCAN+rVV10": 26.9}, {"member": "(1 1 0)", "r2SCAN": 16.5, "PBEsol": 15.9, "r2SCAN+rVV10": 17.3}, {"member": "(3 1 1)", "note": "The cut's two faces differ, and charge or a field can pass between them through so thin a slab. The work may then depend on its thickness. The rigid cut has no gap, as is usual for a polar cut, whose work may be much lower with a stepped cut in a larger cell than was searched.", "r2SCAN": 21.5, "PBEsol": 20.2, "r2SCAN+rVV10": 22.0}, {"member": "(2 1 0)", "note": "From either of two starts, a single point for PBEsol's value kept under half the moments of the state that it repeats, so it may be another magnetic state's. The cut's two faces differ, and charge or a field can pass between them through so thin a slab. The work may then depend on its thickness. The rigid cut has no gap, as is usual for a polar cut, whose work may be much lower with a stepped cut in a larger cell than was searched. r²SCAN gave no result in the wider cells, so a reconstruction may have been missed. Our computing time ended before its runs did. A form in a wider cell had already reached a work about 15% lower, on the coarser mesh. So the relaxed work isn't this plane's lowest, and no toughness is given.", "r2SCAN": 19.8, "PBEsol": 18.9, "r2SCAN+rVV10": 20.5}, {"member": "(2 1 1)", "note": "From either of two starts, a single point for PBEsol's value kept under half the moments of the state that it repeats, so it may be another magnetic state's. Even in the plane's own cell, the clean faces are a reconstruction that the search found, and which may need heat to form. Relaxed as they were cut, their work without spin is 0.31 J/m², or 15%, higher. The cut's two faces differ, and charge or a field can pass between them through so thin a slab. The work may then depend on its thickness. The rigid cut has no gap, as is usual for a polar cut, whose work may be much lower with a stepped cut in a larger cell than was searched. HSE06 wasn't run in the wider cell.", "r2SCAN": 19.8, "PBEsol": 18.7, "r2SCAN+rVV10": 20.4}, {"member": "(3 1 0)", "note": "A trial of moments didn't converge, so a lower magnetic state may have been missed. One of the structures that were tried didn't converge, or ran out of time, so a lower one may have been missed. r²SCAN gave no result in the wider cells, so a reconstruction may have been missed. Our computing time ended before its runs did. A form in a wider cell had already reached a work about 21% lower, on the coarser mesh. So the relaxed work isn't this plane's lowest, and no toughness is given.", "r2SCAN": 21.5, "PBEsol": 20.4, "r2SCAN+rVV10": 22.1}], "agreement": {"margin": 0.3, "all methods": {"on_each_member's_sign": {"agree": 7, "disagree": 0}, "on_each_pair's_order": {"agree": 18, "disagree": 0, "too_close_to_tell": 3}}, "PBEsol against r2SCAN": {"on_each_member's_sign": {"agree": 7, "disagree": 0}, "on_each_pair's_order": {"agree": 18, "disagree": 0, "too_close_to_tell": 3}, "mean_difference": -1.2, "mean_absolute_difference_as_percent_of_the_mean_size": 5.9, "mean_absolute_difference_in_changes_between_members_as_percent_of_their_mean_size": 16.7}, "r2SCAN+rVV10 against r2SCAN": {"on_each_member's_sign": {"agree": 7, "disagree": 0}, "on_each_pair's_order": {"agree": 19, "disagree": 0, "too_close_to_tell": 2}, "mean_difference": 0.643, "mean_absolute_difference_as_percent_of_the_mean_size": 3.2, "mean_absolute_difference_in_changes_between_members_as_percent_of_their_mean_size": 3.0}}}, {"quantity": "Griffith's toughness at its least, in MPa√m", "methods_and_checks": ["The work of separation is the energy to part the crystal at a cut, per unit area, and so is the sum of the two new faces' energies. The rigid one moves the two sides apart with no atom relaxed, and the traction is its slope with the opening. r²SCAN relaxed a member in VASP 6.6.1 (a patched build), and any other functional is a single point on its structures, strained to its own lattice but for HSE06 and r²SCAN+rVV10. On the cases calculated so far, the main method missed its check against published measurements, most of them taken from abstracts or at second hand: Griffith's toughness was off by 31% (0.18 MPa√m) at the median of 37 measured planes of brittle crystals, and too low in 25, and the order was right in 92% of the pairs whose measurements differ by over 30%. The plane of lowest toughness was one that is seen to cleave most readily in 36 of 47 crystals."], "members": [{"member": "(1 1 1)", "note": "The narrow slab relaxed without the dipole correction, though its faces' levels differ by 1.3 eV. With it its ions would move a little, and those levels with them. The cut's two faces differ, and charge or a field can pass between them through so thin a slab. The work may then depend on its thickness. The rigid cut has no gap, as is usual for a polar cut, whose work may be much lower with a stepped cut in a larger cell than was searched. HSE06 ended with another total moment than r²SCAN's, so its value may be another state's.", "r2SCAN": 0.476}, {"member": "(1 0 0)", "note": "From either of two starts, a single point for PBEsol's value kept under half the moments of the state that it repeats, so it may be another magnetic state's. The narrow slab relaxed without the dipole correction, though its faces' levels differ by 1.5 eV. With it its ions would move a little, and those levels with them. The cut's two faces differ, and charge or a field can pass between them through so thin a slab. The work may then depend on its thickness. The rigid cut has no gap, as is usual for a polar cut, whose work may be much lower with a stepped cut in a larger cell than was searched.", "r2SCAN": 0.47}, {"member": "(1 1 0)", "r2SCAN": 0.405}, {"member": "(3 1 1)", "note": "The cut's two faces differ, and charge or a field can pass between them through so thin a slab. The work may then depend on its thickness. The rigid cut has no gap, as is usual for a polar cut, whose work may be much lower with a stepped cut in a larger cell than was searched.", "r2SCAN": 0.459}, {"member": "(2 1 1)", "note": "From either of two starts, a single point for PBEsol's value kept under half the moments of the state that it repeats, so it may be another magnetic state's. Even in the plane's own cell, the clean faces are a reconstruction that the search found, and which may need heat to form. Relaxed as they were cut, their work without spin is 0.31 J/m², or 15%, higher. The cut's two faces differ, and charge or a field can pass between them through so thin a slab. The work may then depend on its thickness. The rigid cut has no gap, as is usual for a polar cut, whose work may be much lower with a stepped cut in a larger cell than was searched. HSE06 wasn't run in the wider cell.", "r2SCAN": 0.475}]}]}